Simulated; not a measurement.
{"formula": "TeS", "space_group": "P1", "property": "Seebeck coefficient against doping and temperature", "of": {"carriers": "holes"}, "method": {"name": "Boltzmann equation at a constant relaxation time, on r²SCAN's bands with spin–orbit coupling and without rVV10", "program": "The DFT code and BoltzTraP2 26.3.1", "known_error": "In our tests on 18 doped crystals with gaps under 1 eV in r²SCAN, it missed 76 measured coefficients by 24 μV/K in the median, and nine in ten by under 100. Our checks add no k-points between the lines that a note describes, so a value can occasionally be off by several times what they show, above all where many bands cross near an edge, as in a supercell."}, "notes": ["Each mass is that of one parabolic band with as many holes and the same conductivity or Seebeck coefficient. Those are of the holes alone, and count the undoped crystal's own among them.", "The values without an axis are for grains of all orientations side by side. In so low a symmetry the axes are the conductivity's principal ones, which are found anew at each doping and temperature.", "While one sign of carrier conducts, the coefficient depends on how the relaxation time changes with energy, and not on its length. The second set of values has scattering in proportion to the density of states, which in doped crystals missed measurements by more, nearly always falling short, and sometimes had the wrong sign.", "The highest power factor is sought among the dopings of 10¹⁷ to 10²¹ per cm³ that give the coefficient the carriers' own sign, and leave the Fermi level within 0.5 eV of the gap.", "Doping only moves the Fermi level in the static crystal's bands, which is crude at 10²¹ per cm³. Phonon drag and polarons are left out, and whether the crystal can be so doped or so heated isn't calculated.", "The remaining notes are on the crystal's structure and ground state.", "Without spin–orbit coupling, a narrow gap in r²SCAN+rVV10 of a compound of Sb, Te, Hg or Tl can be too wide as well as too narrow.", "With spin–orbit coupling a gap in r²SCAN+rVV10 is usually too narrow, so it needn't be nearer the real one than the gap without."], "caution": "Some of these results are doubtful; see the notes after them.", "values": {"net_doping_per_cm3": [1e+18, 1e+19, 1e+20, 1e+21], "seebeck_coefficient_microvolt_per_K": {"300 K": [497, 308, 165, 55], "600 K": [640, 443, 257, 98], "900 K": [575, 502, 309, 130]}, "seebeck_coefficient_with_scattering_by_density_of_states_microvolt_per_K": {"300 K": [388, 198, 61, 25], "600 K": [519, 324, 151, 50], "900 K": [386, 399, 216, 73]}, "seebeck_coefficient_by_axis_microvolt_per_K": {"best conducting": {"300 K": [483, 293, 151, 51], "600 K": [624, 427, 243, 92], "900 K": [628, 490, 298, 123]}, "second": {"300 K": [540, 351, 192, 51], "600 K": [661, 464, 269, 94], "900 K": [525, 506, 312, 126]}, "third": {"300 K": [527, 339, 194, 76], "600 K": [682, 485, 296, 126], "900 K": [473, 539, 347, 159]}}, "conductivity_over_relaxation_time_1e18_per_ohm_m_s": {"300 K": [0.066, 0.65, 6.2, 50], "600 K": [0.058, 0.57, 5.6, 46], "900 K": [0.063, 0.5, 4.9, 41]}, "conductivity_over_relaxation_time_by_axis_1e18_per_ohm_m_s": {"best conducting": {"300 K": [0.14, 1.4, 12, 86], "600 K": [0.11, 1.1, 10, 79], "900 K": [0.11, 0.88, 8.6, 69]}, "second": {"300 K": [0.036, 0.37, 4.3, 41], "600 K": [0.042, 0.42, 4.3, 37], "900 K": [0.051, 0.39, 3.8, 33]}, "third": {"300 K": [0.018, 0.18, 1.9, 24], "600 K": [0.021, 0.21, 2.1, 24], "900 K": [0.031, 0.22, 2.2, 22]}}, "undoped_seebeck_coefficient_microvolt_per_K": {"600 K": 295, "900 K": 226}, "undoped_seebeck_coefficient_with_scattering_by_density_of_states_microvolt_per_K": {"600 K": -53, "900 K": -54}, "undoped_seebeck_coefficient_by_axis_microvolt_per_K": {"best conducting": {"600 K": 583, "900 K": 445}, "second": {"600 K": 142, "900 K": 96}, "third": {"600 K": -163, "900 K": -47}}, "undoped_conductivity_over_relaxation_time_1e18_per_ohm_m_s": {"600 K": 0.00091, "900 K": 0.035}, "undoped_conductivity_over_relaxation_time_by_axis_1e18_per_ohm_m_s": {"best conducting": {"600 K": 0.0013, "900 K": 0.048}, "second": {"600 K": 0.00082, "900 K": 0.033}, "third": {"600 K": 0.00057, "900 K": 0.023}}, "undoped_carriers_of_each_sign_per_cm3": {"600 K": 9900000000000000.0, "900 K": 4.4e+17}, "fermi_level_below_the_valence_band_top_eV": {"300 K": [-0.07, -0.01, 0.07, 0.23], "600 K": [-0.23, -0.11, 0.02, 0.21], "900 K": [-0.4, -0.23, -0.05, 0.18]}, "conductivity_mass_in_electron_masses": {"300 K": [0.43, 0.43, 0.45, 0.56], "600 K": [0.49, 0.49, 0.51, 0.61], "900 K": [0.57, 0.57, 0.58, 0.68]}, "seebeck_mass_in_electron_masses": {"300 K": [1.0, 1.1, 1.5, 1.9], "600 K": [1.6, 1.6, 1.7, 1.8], "900 K": [1.7, 1.7, 1.7, 1.7]}, "highest_power_factor_over_relaxation_time_1e10_W_per_m_K2_s": {"300 K": 21, "600 K": 52, "900 K": 75}, "doping_at_that_power_factor_per_cm3": {"300 K": 3e+20, "600 K": 5e+20, "900 K": 6e+20}, "seebeck_coefficient_at_that_power_factor_microvolt_per_K": {"300 K": 110, "600 K": 147, "900 K": 167}, "gap_of_these_bands_eV": 0.9}, "structure": {"cell": {"a": 4.274, "b": 4.384, "c": 10.332, "alpha": 89.4, "beta": 89.12, "gamma": 62.41}, "sites": [["Te", "1a", 0, 0, 0], ["Te", "1a", 0.0013, 1.0016, 0.524], ["Te", "1a", 0.7335, 0.7283, 0.3352], ["S", "1a", 0.5356, 0.1928, 0.1678], ["S", "1a", 0.5262, 0.2045, 0.6948], ["S", "1a", 0.725, 0.8136, 0.8319]], "relaxed_in": "r²SCAN+rVV10", "starting_structure": "a guess, made by putting other elements into another crystal's structure, and relaxing or resizing it with learned potentials"}, "ground_state": {"method": "r²SCAN+rVV10", "program": "dft", "energy_above_hull_meV_per_atom": 38, "magnetic_order": "none"}, "notes_on_the_results": {"notes": ["The undoped crystal's own electrons and holes change the coefficient by 10 μV/K or more up to 10¹⁸ per cm³ at 900 K, and the second set's often at heavier doping and lower temperature too. Those values hang on the gap, and on giving electrons and holes the same relaxation time. r²SCAN usually makes a gap too narrow. HSE06 gives these bands a gap of 1.33 eV.", "The bands have a gap of 0.90 eV, against a gap of 1.04 eV without spin–orbit coupling.", "Within 0.3 eV of their top, the valence bands have maxima at a point near k = (−0.38, 0.16, 0.14) (2 valleys, in one spin–orbit branch), at a point near k = (0.4, 0.57, 0.08) (2 valleys, in one spin–orbit branch, 0.06 eV lower), at a point near k = (0.24, −0.33, 0.19) (2 valleys, in one spin–orbit branch, 0.10 eV lower) and at the zone-boundary point k = (0, 0.5, 0) (one valley, in one spin–orbit branch, 0.24 eV lower). Here k is in the reciprocal axes of the conventional cell. Valleys with a barrier of under 15 meV between them count as one. Where the coupling parts the spins, a valley that is named for a point may lie beside it. Where two bands cross, the interpolation can make the crossing look like a valley.", "The sums count the calculated bands' states within 1.2 eV of the band edges, with BoltzTraP2's limit on the Fermi function's argument (fd._FD_XMAX) set to 60. For the second set, our script finds the mean squared velocity at each energy in bins of 0.005 meV, on up to eight randomly shifted k-meshes.", "BoltzTraP2 interpolated the bands from 4,804 k-points that symmetry leaves distinct, and misses further points near the edges by about 1 meV. The crystal's lattice planes lie up to 10.3 Å apart, so each k-point near a band edge was put on a line of 16 across the zone, at right angles to those planes. As a check, the sums were repeated with lines of half as many, and with a Fourier series that is smoother from one line to the next, each time with other random shifts. That changes the given tables of Seebeck coefficients and conductivities by 1% or less, with a coefficient's size taken as at least 86 μV/K and at most 500.", "The undoped values hang on the gap, and the coefficient above all on the assumption that electrons and holes have the same relaxation time. At 600 and 900 K the two sets disagree even in its sign, so the bands alone don't settle it. At 600 K they hold only for a perfect crystal, since a real one's defects can outnumber so few carriers. At 300 K so few carriers cross the gap that they aren't given."]}, "run_times": {"this_property": ["r²SCAN single point, 2 runs (6 atoms): 5 s (50 k-points) and 14 s (252 k-points) on 4 vCPUs (AMD EPYC).", "r²SCAN single point with band energies, 5 runs (6 atoms, 50 k-points): from 7 s (bands at 15 k-points) to 16 s (bands at 171 k-points) on 4 vCPUs (AMD EPYC), summing to 46 s.", "r²SCAN+SOC single point with band energies, 3 runs (6 atoms, 50 k-points): from 21 s (bands at 127 k-points) to 41 s (bands at 270 k-points) on 16 vCPUs (AMD EPYC), summing to 1.7 min.", "r²SCAN+SOC single point with band energies, 17 runs (6 atoms, 50 k-points): from 2.1 min to 14 min (both of those: bands at 244 k-points) on 4 vCPUs (Intel Xeon), summing to 99 min.", "BoltzTraP2, band interpolation and Boltzmann transport, 2 runs (6 atoms, 16 bands, 4,804 irreducible k-points): 3.6 to 4.2 min each on 16 vCPUs (AMD EPYC).", "BoltzTraP2, band interpolation and Boltzmann transport (6 atoms, 16 bands, 2,404 irreducible k-points): 64 s on 4 vCPUs (AMD EPYC).", "BoltzTraP2, band interpolation and search for valleys (6 atoms, 16 bands, 661 irreducible k-points): 9 s on 4 vCPUs (AMD EPYC).", "Together these used 9.3 vCPU-hours."]}}